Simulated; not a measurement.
{"material": "P-4m2 Si₃Ge(210) [diamond structure (310)] on R-3m RbHoO₂(10-11)", "family": "junctions of semiconductors and insulators", "design": {"substrate": "RbHoO2", "film": "Si3Ge", "fit": 1}, "method": "One abrupt interface between two stoichiometric slabs in vacuum, at 0 K, with the film strained to the substrate. Indices are on the axes of each space group's standard setting. Each crystal was relaxed beforehand in r²SCAN+rVV10 in VASP. The learned potential PET-MAD ranked its faces and endings, and with D3 chose the arrangement, and but for magnetic metals and some other magnets set the film's thinning and inner displacements and each slab's far face, which DFT holds as they are. r²SCAN+rVV10 in our DFT code (PAW, 480 eV, dipole correction) relaxed up to 6 Å on each side of the interface, and the same atoms of each slab alone, for up to three pairs of endings. The values are those of the pair with the highest work of separation less the cost of its two cuts, which is the potential's less what the bare slabs gain in DFT. Band edges are those of the unstrained bulk crystals in HSE06, plus any spin–orbit shift from r²SCAN in VASP, lined up by the atoms' potentials in each slab's middle, and followed to the interface along any field there.", "check_against_measurements": {"summary": "The valence offsets were compared with published measurements on 103 pairs, whatever face was measured, and the conduction offsets on 40, many of them derived from measured gaps. They were 0.91 and 0.93 eV off (root mean square). Half of the valence offsets were within 0.38 eV, but 19 missed by over 1 eV, and the worst by 3.9 eV. Sorted afterwards, those with a face that is said to be made neutral by a partly filled plane, or with a warning of a field, did no better than predicting no change, and those with a gap of over 6 eV were about 1.2 eV off. The work and the dipole are unchecked. About a fifth of the library was added after this comparison: most of its magnets, ordered alloys and semimetals, every crystal of over 24 atoms, and those with Pr, Nd or a noble gas.", "properties": {"valence offset": {"bar": "missed, with a mean error in a change of 0.92 eV, against a bar of 0.35 and 1.76 for predicting no change", "least_change_taken_as_resolved": "0.95 eV"}, "conduction offset": {"bar": "missed, with a mean error in a change of 0.70 eV, against a bar of 0.35 and 1.42 for predicting no change", "least_change_taken_as_resolved": "0.95 eV"}}}, "known_limit": "Where our DFT code holds a lanthanide's 4f shell in the core, it uses pslibrary's PAW files with an added f projector. That projector was set by agreement with VASP, so a repeat in VASP isn't wholly independent.", "warnings": ["Under this face, Si₃Ge's ordered cell has planes with unlike shares of Si and Ge, where a random alloy's are alike. So its bare levels and the values belong to this ordering and ending, and needn't be the alloy's.", "The 4f electrons of Ho are held in the core, as for a trivalent atom, by pslibrary's PAW files with an added f projector that was set by agreement with VASP.", "Si₃Ge is a small ordered cell, which stands for a crystal whose mixed atoms are usually disordered. Its gap and band edges may differ from a random one's by a few tenths of an eV.", "Nothing tests how far the two crystals would react in time, or whether this interface could be grown. Other faces, endings or oxygen contents can give very different values."], "caution": "Some of these results are doubtful; see the notes after them.", "substrate": {"formula": "RbHoO2", "space_group": "R-3m", "lattice_lengths_A": [3.446, 3.446, 19.424], "face": "(10-11)", "cells_in_the_ending": 2, "outer_planes_before_relaxing": "Rb, O₂ at 0.7 Å, Ho₂ at 1.5 Å, O₂ at 2.3 Å", "on_the_relaxed_bare_face": "each element's outermost atom lies at a depth of 0.0 Å for Rb, 1.4 Å for O and 2.2 Å for Ho", "hse06_gap_eV": 5.06, "r2scan_rvv10_gap_without_spin_orbit_coupling_eV": 4.07, "spin_orbit_coupling_included": true, "bare_ionisation_energy_eV": 3.98, "bare_electron_affinity_eV": -1.09}, "film": {"formula": "Si3Ge", "space_group": "P-4m2", "lattice_lengths_A": [3.868, 3.868, 5.496], "face": "(210)", "cells_in_the_ending": 1, "outer_planes_before_relaxing": "Si, SiGe at 0.9 Å, Si₂ at 1.7 Å, SiGe at 2.6 Å (the cut goes through a plane of Si₂, and leaves it partly filled, with Si)", "on_the_relaxed_bare_face": "each element's outermost atom lies at a depth of 0.0 Å for Ge and 0.1 Å for Si", "note": "The lattice lengths are the unstrained crystal's, and the bare levels the strained film's.", "hse06_gap_eV": 0.82, "r2scan_rvv10_gap_without_spin_orbit_coupling_eV": 0.47, "spin_orbit_coupling_included": true, "bare_ionisation_energy_eV": 5.05, "bare_electron_affinity_eV": 4.22}, "fit": "2 cells of Si₃Ge(210) on 4 of RbHoO₂(10-11), with [1-20] along [2-31-1], in 90.3 Å² and 228 atoms; the film is strained by −1.2% and −3.9% in the plane and +1.9% along its normal", "values": {"valence_offset_eV": 3.6, "conduction_offset_eV": -0.64, "work_of_separation_J_per_m2": 1.44, "shortest_distance_across_A": 1.69, "interface_dipole_eV": 4.67, "alignment": "straddling (type I), with the lower conduction edge in Si₃Ge and the higher valence edge in Si₃Ge"}, "standard_errors": {"valence_offset_eV": 0.09, "conduction_offset_eV": 0.09, "interface_dipole_eV": 0.09}, "definitions": {"valence_offset_eV": "The film's valence edge less the substrate's.", "conduction_offset_eV": "The film's conduction edge less the substrate's.", "work_of_separation_J_per_m2": "The energy to part the interface into two relaxed slabs, with the film still strained.", "shortest_distance_across_A": "The shortest distance between an atom of the substrate and one of the film.", "interface_dipole_eV": "How far joining raises the film's levels against the substrate's, from where a common vacuum level puts them.", "standard_errors": "Rough allowances for tied endings, a field in a slab, charge in r²SCAN's bands or a semimetal's gap on the k-mesh. They aren't statistical, and leave out the method's own error."}, "search": ["the learned potential PET-MAD, with D3's dispersion, relaxed 32 placings, and has a work of separation of 1.42 J/m² for this one", "RbHoO₂(10-11) is made neutral by a partly filled outer plane, and ends, before relaxing and in 2 cells of its face, in Rb, O₂ at 0.7 Å, Ho₂ at 1.5 Å, O₂ at 2.3 Å", "Si₃Ge ends, before relaxing and in one cell of its face, in Si, SiGe at 0.9 Å, Si₂ at 1.7 Å, SiGe at 2.6 Å (the cut goes through a plane of Si₂, and leaves it partly filled, with Si)", "Si₃Ge's indices are on its ordered cell's axes, and its (210) is the (310) face of its parent diamond structure", "the far face of Si₃Ge, away from the interface, is capped with hydrogen, which the count of atoms includes", "the potential has no spin, and was given Y in place of Ho"], "other_endings": [], "bonding": "shortest distance across 1.69 Å (Si–O, the film's atom first); contacts within 1.17 times their covalent radii and 0.7 Å of both atoms' shortest: Si–O 3.3 per nm² at 1.69–1.73 Å, Si–Rb 5.5 per nm² at 3.05–3.74 Å, Ge–Rb 4.4 per nm² at 3.05–3.67 Å, Si–Ho 1.1 per nm² at 3.20 Å, Ge–Ho 2.2 per nm² at 3.40–3.42 Å", "structure": {"cell_A": [[-5.168, -6.551, 0.0], [8.614, -6.551, 0.0], [0.0, 0.0, 60.48]], "symbols": "Rb O O Ho Ho O O Rb Rb O O Ho Ho O O Rb Rb O O Ho Ho O O Rb Rb O O Ho Ho O O Rb Rb O O Ho Ho O O Rb Rb O O Ho Ho O O Rb Rb O O Ho Ho O O Rb Rb O O Ho Ho O O Rb Rb O O Ho Ho O O Rb Rb O O Ho Ho O O Rb Rb O O Ho Ho O O Rb Rb O O Ho Ho O O Rb Rb O O Ho Ho O O Rb Rb O O Ho Ho O O Rb Si Ge Si Si Si Ge Si Si Si Ge Si Si Si Ge Si Si Si Ge Si Si Si Ge Si Si Si Ge Si Si Si Ge Si Si Si Ge Si Si Si Ge Si Si Si Ge Si Si Si Ge Si Si Si Ge Si Si H H H H H H Si Ge Si Si Si Ge Si Si Si Ge Si Si Si Ge Si Si Si Ge Si Si Si Ge Si Si Si Ge Si Si Si Ge Si Si Si Ge Si Si Si Ge Si Si Si Ge Si Si Si Ge Si Si Si Ge Si Si H H H H H H", "substrate_atoms": 112, "positions_from_the_learned_potential_A": [[3.44, -8.57, 6.98], [5.11, -7.34, 8.68], [0.06, -0.75, 8.65], [-0.0, -6.34, 9.54], [-3.44, -6.23, 9.62], [3.42, -11.48, 10.33], [-1.7, -4.94, 10.34], [5.17, -9.3, 10.71], [-0.01, -2.76, 10.66], [6.9, -7.06, 11.62], [3.44, -7.04, 11.65], [3.44, -12.28, 12.46], [-1.71, -5.73, 12.47], [-3.45, -4.48, 13.28], [0.0, -4.48, 13.29], [-1.72, -2.27, 13.94], [3.45, -8.82, 13.94], [-0.0, -0.04, 14.61], [5.17, -6.59, 14.61], [-3.45, -5.31, 15.42], [-0.0, -5.31, 15.42], [-1.72, -4.04, 16.23], [3.45, -10.59, 16.23], [-0.0, -1.81, 16.89], [5.17, -8.36, 16.89], [-3.45, -6.14, 17.56], [-0.0, -6.14, 17.56], [-1.72, -4.86, 18.37], [3.45, -11.41, 18.37], [-0.0, -3.59, 19.18], [5.17, -10.14, 19.18], [3.45, -7.91, 19.84], [6.89, -7.91, 19.84], [-1.72, -5.68, 20.51], [3.45, -12.23, 20.51], [-0.0, -4.41, 21.32], [-3.45, -4.41, 21.32], [3.45, -9.68, 22.13], [-1.72, -3.13, 22.13], [5.17, -7.46, 22.79], [-0.0, -0.91, 22.79], [-0.03, -5.21, 23.48], [-3.43, -5.23, 23.51], [3.45, -10.56, 24.32], [-1.73, -3.98, 24.29], [5.16, -9.27, 25.31], [0.0, -2.73, 25.3], [7.01, -7.02, 25.94], [3.29, -7.04, 25.71], [3.46, -11.31, 26.49], [-1.73, -4.82, 26.48], [5.19, -10.23, 27.29], [0.04, -3.76, 27.28], [6.76, -8.7, 28.1], [3.42, -9.24, 28.67], [-1.22, -7.32, 29.45], [1.72, -2.02, 6.98], [-1.78, -7.34, 8.68], [1.78, -7.3, 8.65], [6.89, -6.34, 9.54], [3.45, -6.23, 9.62], [1.7, -4.93, 10.33], [5.19, -4.94, 10.34], [3.45, -2.75, 10.71], [1.71, -9.31, 10.66], [0.0, -7.06, 11.62], [-3.45, -7.04, 11.65], [1.71, -5.73, 12.46], [5.18, -5.73, 12.47], [3.44, -4.48, 13.28], [1.72, -11.03, 13.29], [-0.0, -8.82, 13.94], [1.72, -2.27, 13.94], [1.72, -6.59, 14.61], [-1.72, -6.59, 14.61], [3.45, -5.31, 15.42], [6.89, -5.31, 15.42], [5.17, -4.04, 16.23], [1.72, -4.04, 16.23], [1.72, -8.36, 16.89], [-1.72, -8.36, 16.89], [3.45, -6.14, 17.56], [6.89, -6.14, 17.56], [5.17, -4.86, 18.37], [1.72, -4.86, 18.37], [1.72, -10.14, 19.18], [3.45, -3.59, 19.18], [1.72, -1.36, 19.84], [-0.0, -7.91, 19.84], [5.17, -5.68, 20.51], [1.72, -5.68, 20.51], [1.72, -10.96, 21.32], [3.45, -4.41, 21.32], [1.72, -3.13, 22.13], [-0.0, -9.68, 22.13], [-1.72, -7.46, 22.79], [1.72, -7.46, 22.79], [6.91, -5.26, 23.48], [3.45, -5.26, 23.48], [1.7, -3.94, 24.24], [5.2, -4.0, 24.23], [3.43, -2.72, 25.06], [1.75, -9.3, 25.16], [-0.06, -7.01, 25.75], [-3.46, -7.1, 26.46], [1.68, -4.84, 26.31], [5.22, -4.92, 26.39], [3.57, -3.62, 27.05], [1.63, -10.09, 27.29], [-0.04, -8.8, 27.6], [1.96, -3.12, 28.55], [4.7, -6.78, 28.5], [0.11, -6.06, 52.38], [-0.47, -2.23, 51.49], [-2.03, -6.2, 51.47], [-2.0, -8.28, 50.48], [1.65, -5.79, 50.63], [-2.56, -4.69, 49.71], [1.06, -2.26, 49.69], [1.11, -4.4, 48.82], [-0.4, -8.44, 48.8], [0.49, -0.8, 47.93], [-0.99, -4.91, 47.95], [-0.97, -7.04, 47.03], [2.65, -4.54, 47.06], [-1.57, -3.45, 46.18], [-3.08, -7.55, 46.18], [2.13, -3.13, 45.28], [0.59, -7.17, 45.3], [-3.64, -6.07, 44.41], [0.02, -3.62, 44.42], [0.06, -5.75, 43.52], [3.7, -3.24, 43.54], [-0.54, -2.14, 42.65], [-2.05, -6.24, 42.65], [-2.01, -8.37, 41.75], [1.63, -5.86, 41.77], [-2.6, -4.76, 40.89], [1.05, -2.31, 40.89], [1.1, -4.44, 39.99], [-0.44, -8.48, 40.01], [0.5, -0.83, 39.12], [-1.01, -4.93, 39.13], [-0.97, -7.06, 38.23], [2.66, -4.55, 38.25], [-1.57, -3.45, 37.36], [-3.08, -7.55, 37.36], [2.13, -3.13, 36.46], [0.59, -7.17, 36.48], [-3.64, -6.07, 35.6], [0.02, -3.62, 35.6], [0.08, -5.77, 34.7], [3.67, -3.3, 34.73], [-0.5, -2.11, 33.83], [-2.02, -6.23, 33.82], [-2.04, -8.39, 33.02], [1.6, -5.94, 32.9], [-2.66, -4.78, 32.05], [1.05, -2.06, 31.97], [0.94, -4.31, 31.35], [-0.26, -9.17, 31.8], [0.58, -0.63, 29.97], [-1.12, -4.27, 30.22], [2.47, -4.29, 29.67], [0.37, -7.41, 52.95], [0.3, -5.1, 53.5], [-0.27, -1.06, 52.44], [-0.2, -3.46, 52.34], [-3.1, -6.17, 52.51], [-1.63, -9.23, 51.56], [4.42, -9.33, 52.38], [3.84, -5.5, 51.49], [2.27, -9.48, 51.47], [2.31, -11.56, 50.48], [5.96, -9.07, 50.63], [1.74, -7.97, 49.71], [5.37, -5.54, 49.69], [5.42, -7.68, 48.82], [3.91, -11.71, 48.8], [4.8, -4.07, 47.93], [3.32, -8.19, 47.95], [3.34, -10.31, 47.03], [6.96, -7.82, 47.06], [2.74, -6.72, 46.18], [1.23, -10.83, 46.18], [6.44, -6.41, 45.28], [4.9, -10.44, 45.3], [0.67, -9.34, 44.41], [4.33, -6.9, 44.42], [4.37, -9.03, 43.52], [8.0, -6.51, 43.54], [3.77, -5.41, 42.65], [2.26, -9.52, 42.65], [2.3, -11.65, 41.75], [5.93, -9.13, 41.77], [1.7, -8.03, 40.89], [5.36, -5.59, 40.89], [5.4, -7.72, 39.99], [3.87, -11.76, 40.01], [4.8, -4.1, 39.12], [3.29, -8.21, 39.13], [3.33, -10.34, 38.23], [6.97, -7.82, 38.25], [2.74, -6.72, 37.36], [1.23, -10.83, 37.36], [6.44, -6.41, 36.46], [4.9, -10.44, 36.48], [0.67, -9.34, 35.6], [4.33, -6.9, 35.6], [4.33, -9.04, 34.75], [7.98, -6.5, 34.72], [3.75, -5.47, 33.77], [2.24, -9.53, 33.81], [2.19, -11.68, 32.93], [5.94, -9.21, 33.09], [1.83, -8.13, 31.87], [5.27, -5.7, 31.93], [5.39, -8.0, 31.22], [3.73, -11.58, 31.18], [4.92, -4.14, 30.07], [3.5, -9.28, 30.35], [-1.43, -1.98, 29.74], [4.68, -10.68, 52.95], [4.6, -8.38, 53.5], [4.04, -4.34, 52.44], [4.11, -6.74, 52.34], [1.21, -9.45, 52.51], [2.67, -12.51, 51.56]], "relaxed_positions_A": [[3.44, -8.57, 6.98], [5.11, -7.34, 8.68], [0.06, -0.75, 8.65], [-0.0, -6.34, 9.54], [-3.44, -6.23, 9.62], [3.42, -11.48, 10.33], [-1.7, -4.94, 10.34], [5.17, -9.3, 10.71], [-0.01, -2.76, 10.66], [6.9, -7.06, 11.62], [3.44, -7.04, 11.65], [3.44, -12.28, 12.46], [-1.71, -5.73, 12.47], [-3.45, -4.48, 13.28], [0.0, -4.48, 13.29], [-1.72, -2.27, 13.94], [3.45, -8.82, 13.94], [0.0, -0.04, 14.61], [5.17, -6.59, 14.61], [-3.45, -5.31, 15.42], [0.0, -5.31, 15.42], [-1.72, -4.04, 16.23], [3.45, -10.59, 16.23], [0.0, -1.81, 16.89], [5.17, -8.36, 16.89], [-3.45, -6.14, 17.56], [0.0, -6.14, 17.56], [-1.72, -4.86, 18.37], [3.45, -11.41, 18.37], [0.0, -3.59, 19.18], [5.17, -10.14, 19.18], [3.45, -7.91, 19.84], [6.89, -7.91, 19.84], [-1.72, -5.68, 20.51], [3.45, -12.23, 20.51], [0.0, -4.41, 21.32], [-3.45, -4.41, 21.32], [3.45, -9.68, 22.13], [-1.72, -3.13, 22.13], [5.17, -7.46, 22.79], [0.0, -0.91, 22.79], [-0.04, -5.21, 23.43], [-3.43, -5.21, 23.47], [3.45, -10.56, 24.29], [-1.73, -3.98, 24.26], [5.15, -9.27, 25.25], [0.0, -2.73, 25.23], [7.02, -7.02, 25.9], [3.27, -7.01, 25.71], [3.46, -11.31, 26.41], [-1.74, -4.81, 26.39], [5.19, -10.23, 27.2], [0.04, -3.75, 27.21], [6.78, -8.77, 28.02], [3.41, -9.3, 28.59], [-1.25, -7.44, 29.43], [1.72, -2.02, 6.98], [-1.78, -7.34, 8.68], [1.78, -7.3, 8.65], [6.89, -6.34, 9.54], [3.45, -6.23, 9.62], [1.7, -4.93, 10.33], [5.19, -4.94, 10.34], [3.45, -2.75, 10.71], [1.71, -9.31, 10.66], [0.0, -7.06, 11.62], [-3.45, -7.04, 11.65], [1.71, -5.73, 12.46], [5.18, -5.73, 12.47], [3.44, -4.48, 13.28], [1.72, -11.03, 13.29], [0.0, -8.82, 13.94], [1.72, -2.27, 13.94], [1.72, -6.59, 14.61], [-1.72, -6.59, 14.61], [3.45, -5.31, 15.42], [6.89, -5.31, 15.42], [5.17, -4.04, 16.23], [1.72, -4.04, 16.23], [1.72, -8.36, 16.89], [-1.72, -8.36, 16.89], [3.45, -6.14, 17.56], [6.89, -6.14, 17.56], [5.17, -4.86, 18.37], [1.72, -4.86, 18.37], [1.72, -10.14, 19.18], [3.45, -3.59, 19.18], [1.72, -1.36, 19.84], [0.0, -7.91, 19.84], [5.17, -5.68, 20.51], [1.72, -5.68, 20.51], [1.72, -10.96, 21.32], [3.45, -4.41, 21.32], [1.72, -3.13, 22.13], [0.0, -9.68, 22.13], [-1.72, -7.46, 22.79], [1.72, -7.46, 22.79], [6.91, -5.25, 23.44], [3.45, -5.25, 23.44], [1.69, -3.95, 24.21], [5.2, -4.0, 24.2], [3.43, -2.74, 25.01], [1.74, -9.31, 25.13], [-0.06, -7.01, 25.75], [-3.43, -7.1, 26.41], [1.64, -4.84, 26.2], [5.23, -4.92, 26.33], [3.55, -3.67, 26.97], [1.62, -10.11, 27.23], [-0.07, -8.87, 27.53], [1.95, -3.23, 28.47], [4.76, -6.82, 28.45], [0.13, -6.12, 52.29], [-0.45, -2.29, 51.41], [-2.01, -6.26, 51.38], [-1.97, -8.34, 50.39], [1.67, -5.85, 50.54], [-2.54, -4.75, 49.63], [1.09, -2.32, 49.61], [1.13, -4.46, 48.74], [-0.37, -8.5, 48.72], [0.52, -0.85, 47.84], [-0.96, -4.97, 47.87], [-0.95, -7.09, 46.95], [2.68, -4.6, 46.98], [-1.55, -3.51, 46.09], [-3.06, -7.61, 46.1], [2.15, -3.19, 45.2], [0.62, -7.23, 45.22], [-3.61, -6.13, 44.33], [0.04, -3.68, 44.33], [0.08, -5.81, 43.43], [3.72, -3.3, 43.45], [-0.51, -2.2, 42.56], [-2.02, -6.3, 42.57], [-1.98, -8.43, 41.67], [1.65, -5.92, 41.69], [-2.58, -4.82, 40.8], [1.08, -2.37, 40.81], [1.12, -4.5, 39.91], [-0.42, -8.54, 39.92], [0.52, -0.89, 39.04], [-0.99, -4.99, 39.04], [-0.95, -7.12, 38.14], [2.68, -4.61, 38.16], [-1.55, -3.51, 37.27], [-3.06, -7.61, 37.28], [2.15, -3.19, 36.38], [0.62, -7.23, 36.4], [-3.61, -6.13, 35.51], [0.04, -3.68, 35.51], [0.1, -5.83, 34.61], [3.71, -3.38, 34.67], [-0.46, -2.18, 33.73], [-2.0, -6.29, 33.74], [-2.02, -8.45, 32.94], [1.63, -5.97, 32.83], [-2.63, -4.84, 31.96], [1.07, -2.17, 31.87], [1.0, -4.4, 31.22], [-0.2, -9.21, 31.73], [0.58, -0.69, 29.88], [-1.09, -4.36, 30.14], [2.48, -4.53, 29.47], [0.39, -7.47, 52.87], [0.32, -5.16, 53.41], [-0.24, -1.12, 52.36], [-0.17, -3.52, 52.26], [-3.07, -6.23, 52.43], [-1.61, -9.29, 51.47], [4.44, -9.39, 52.29], [3.86, -5.56, 51.41], [2.3, -9.54, 51.38], [2.33, -11.62, 50.39], [5.98, -9.13, 50.54], [1.77, -8.03, 49.63], [5.39, -5.6, 49.61], [5.44, -7.74, 48.74], [3.93, -11.77, 48.72], [4.82, -4.13, 47.84], [3.34, -8.25, 47.87], [3.36, -10.37, 46.95], [6.98, -7.88, 46.98], [2.76, -6.78, 46.09], [1.25, -10.89, 46.1], [6.46, -6.46, 45.2], [4.92, -10.5, 45.22], [0.69, -9.4, 44.33], [4.35, -6.96, 44.33], [4.39, -9.09, 43.43], [8.02, -6.57, 43.45], [3.79, -5.47, 42.56], [2.28, -9.58, 42.57], [2.32, -11.71, 41.67], [5.96, -9.19, 41.69], [1.73, -8.09, 40.8], [5.38, -5.65, 40.81], [5.42, -7.78, 39.91], [3.89, -11.81, 39.92], [4.83, -4.16, 39.04], [3.32, -8.27, 39.04], [3.36, -10.4, 38.14], [6.99, -7.88, 38.16], [2.76, -6.78, 37.27], [1.25, -10.89, 37.28], [6.46, -6.46, 36.38], [4.92, -10.5, 36.4], [0.69, -9.4, 35.51], [4.35, -6.96, 35.51], [4.34, -9.1, 34.65], [8.01, -6.58, 34.64], [3.78, -5.53, 33.7], [2.24, -9.6, 33.71], [2.22, -11.76, 32.85], [5.98, -9.3, 33.02], [1.85, -8.15, 31.77], [5.29, -5.79, 31.87], [5.4, -8.09, 31.14], [3.76, -11.65, 31.1], [4.97, -4.21, 30.03], [3.5, -9.35, 30.28], [-1.41, -2.07, 29.67], [4.7, -10.74, 52.87], [4.63, -8.44, 53.41], [4.06, -4.4, 52.36], [4.13, -6.79, 52.26], [1.23, -9.51, 52.43], [2.7, -12.57, 51.47]], "largest_force_eV_per_A": 0.069}, "notes_on_the_results": {"warnings": ["The slab of RbHoO₂ carries a field, by which its levels are put 0.61 eV lower at the interface than in its middle. The values are less sure for that.", "Alone, the slab of RbHoO₂ has states deep in its gap, as a face that isn't fully reconstructed does. Its bare levels, the dipole and the work may therefore be far from a real surface's, and so may the line-up where the crystals hardly bond.", "Alone, the slab of Si₃Ge has states deep in its gap, as a face that isn't fully reconstructed does. Its bare levels, the dipole and the work may therefore be far from a real surface's, and so may the line-up where the crystals hardly bond.", "The joined cell has rearranged, moving an atom of Rb in RbHoO₂ by 1.2 Å, and another search could end elsewhere.", "Alone, the slab of Si₃Ge has rearranged, moving an atom of Si by 1.2 Å, much as in the joined cell. Its bare levels are that slab's, and the work is measured against it."]}, "run_times": ["structure search with the learned potential PET-MAD and D3 (228 atoms): 666 s on 16 vCPUs (AMD EPYC).", "r²SCAN+rVV10 potentials and edges of a bulk crystal in our DFT code, 2 runs (4 atoms): 4 to 5 s each on 16 vCPUs (AMD EPYC).", "HSE06 band edges of a bulk crystal in our DFT code (4 atoms): 18 s on 16 vCPUs (AMD EPYC).", "HSE06 band edges of a bulk crystal in our DFT code (4 atoms): 7 s on 16 vCPUs (AMD EPYC).", "r²SCAN+rVV10 relaxation of a slab in our DFT code, 2 runs (228 atoms): 4,770 to 7,176 s each on 16 vCPUs (AMD EPYC).", "r²SCAN+rVV10 single point of a slab in our DFT code (228 atoms): 7,176 s on 16 vCPUs (Intel Xeon).", "r²SCAN+rVV10 relaxation of a slab in our DFT code, 2 runs (112 to 116 atoms): 298 to 313 s each on 16 vCPUs (Intel Xeon).", "r²SCAN+rVV10 single point of a slab in our DFT code, 2 runs (112 to 116 atoms): 72 to 103 s each on 16 vCPUs (AMD EPYC)."]}